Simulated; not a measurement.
{"subject": "Diffusion of Si in place of Al, with one Al vacancy, along the coincidence interface of Al3Sc(111) with Ti-terminated TiN(111)", "series": ["Vacancies, alone or with a guest, diffusing along the coincidence interface of Al3Sc(111) with Ti-terminated TiN(111), in which the moving element changes", "Diffusion of Si in place of Al, with one Al vacancy, along interfaces of Al3Sc (L12), in which the liner or cap changes"], "method": "Plane-wave PAW r²SCAN, at a cutoff of 510 eV, with no spin–orbit coupling, zero-point energy, tunnelling or entropy. The periodic cell has 156 sites and one defect, 10.0 Å from its images. Its size is fixed, as are the atoms at its second interface, 14.3 Å away through the Al3Sc and 9.7 Å on the other side. The perfect crystal's cell has 108 sites, and meshes that are about as dense. A learned potential proposed the defect's forms and the hops between them, some of several atoms at once, from 4.5 Å into the Al3Sc, where heights are negative, to 1.0 Å beyond the interface. The guest wasn't tried on the sites of the TiN or inside that, where it may lie lower. An optimiser of ours then relaxed on r²SCAN's forces the forms that might be lowest, and the forms and saddles of the lowest routes, aiming at 0.03 eV/Å, on 4 k-points and with a Gaussian smearing of 0.25 eV. Those runs had no spin. It passed by those of the host's hops that the potential, corrected by the case's DFT results, put about 0.3 eV or more under their route's top. Hops in which atoms pass from site to site in a ring round the cell, or that take an antisite about half its width from the rest of the defect, were left out. Each relaxed hop was traced from end to end, in steps that move no atom by more than about 1 Å, so a short one may have no points but its ends and its top. No frequencies were calculated. Each energy is a single point on 28 k-points, with a search for lower electronic states, extrapolated from a smearing of 0.15 eV. There the program solves a few k-points and interpolates to the rest, and the search's trials take a coarser mesh. The other methods are such single points on r²SCAN's deciding structures, on 28 k-points, scaled to their own volume of Al3Sc: PBEsol (480 eV, lengths × 0.9961) and RPBE (480 eV, lengths × 1.0128). Lengths, charges and moments are r²SCAN's. A route is a chain of hops that carries Si on without end, at least partly along the named direction, and its migration barrier is its highest point over that defect's lowest form. A guest and its vacancy or extra atom travel together, within about half the cell's width, so routes on which they part are left out. Of the host's atoms only Al was sent from site to site, so forms and routes with antisites weren't sought, though any that turned up count. They could raise or lower the barrier. Each migration barrier counts from the lowest state in its own cell, so where the interface binds the mover it can have a higher one than the crystal and still carry more.", "known_errors": "In random cases without a gap, a second search, twice as hard and on another potential, changed the easiest direction's value by 0.03 eV on average (2% of the mean value), and by over 0.1 eV in 4 of 32, and the other direction's by 0.02 eV on average (1% of the mean value), and by over 0.1 eV in 3 of 32. In tests, mostly of metals' grain boundaries, a new search in a cell of about twice the area changed the easiest direction's value by 0.15 eV on average (8% of the mean value), and by over 0.1 eV in 7 of 12, and the other direction's by 0.13 eV on average (6% of the mean value), and by over 0.1 eV in 3 of 11. One ordered boundary or interface at 0 K isn't a real one, which is more disordered and has many routes. ", "lab_check": "This sort missed its lab check, of activation energies along wires' interfaces. Differences between liners or caps were off by 0.39 eV, or 128% of their measured size. Real liners and caps are often amorphous, and ours are crystals.", "clean_interface": {"method": "r²SCAN", "surface_cells_of_wire_and_partner": [1, 4], "angle_between_their_shortest_lattice_vectors_deg": 0.0, "wire_strain_percent": 0, "partner_principal_strains_percent": [-3.4, -3.4], "wire_thickness_A": 14.3, "partner_thickness_A": 9.7, "wire_atoms_in_a_full_layer": 12, "wire_atoms_added_at_the_interface": 0, "wires_outer_layers": [{"atoms": 12, "spacing_from_the_partners_first_layer_A": 2.33}], "pairs_across_the_interface": {"Al-N": {"shortest_A": 3.82}, "Al-Ti": {"shortest_A": 2.82, "within_3.37_A": {"pairs_per_nm2": 31.1, "mean_A": 2.82}}, "Sc-N": {"shortest_A": 4.02}, "Sc-Ti": {"shortest_A": 3.0, "within_3.96_A": {"pairs_per_nm2": 10.4, "mean_A": 3.0}}}, "work_of_separation_J_m2": 3.97, "work_of_parting_one_layer_within_the_wire_J_m2": 2.72, "found_by": "learned potentials' searches over translations and the number of the wire's formula units, with the lowest forms relaxed in r²SCAN. The orientation and termination were chosen, and the interface was kept sharp."}, "in_the_perfect_crystal": [{"defect": "Si in place of Al, with one Al vacancy", "searched": {"PET-MAD": {"starts": 30, "forms": 9, "paths": 23}, "r²SCAN": {"forms": 5, "paths": 4, "further_tops_looked_at": 4}}, "forms": [{"form": "A", "Si": {"neighbours_A": {"Sc": [2.81, 2.81, 2.84, 2.84], "Al": [2.87, 2.87, 2.9, 2.9, 2.9, 2.91, 2.92]}, "next_atom_beyond_those_A": 4.06, "Voronoi_volume_A3": 18.0, "from_the_nearest_Al_site_A": 0.01, "Bader_charge_e": -1.59}, "emptiest_Al_site_before_it_was_emptied": {"neighbours_A": {"Sc": [2.89, 2.89, 2.89, 2.89], "Al": [2.89, 2.89, 2.89, 2.89, 2.89, 2.89, 2.89, 2.89]}, "next_atom_beyond_those_A": 4.09, "Voronoi_volume_A3": 17.1}, "nearest_atom_to_that_site_now_A": 2.85, "Si_to_that_A": 2.88, "over_the_lowest_form_eV": {"r²SCAN": 0.0}}, {"form": "B", "Si": {"neighbours_A": {"Sc": [2.8, 2.81, 2.83, 2.84], "Al": [2.9, 2.9, 2.9, 2.9, 2.91, 2.91, 2.91, 2.91]}, "next_atom_beyond_those_A": 4.07, "Voronoi_volume_A3": 16.8, "from_the_nearest_Al_site_A": 0.01, "Bader_charge_e": -1.6}, "emptiest_Al_site_before_it_was_emptied": {"neighbours_A": {"Sc": [2.89, 2.89, 2.89, 2.89], "Al": [2.89, 2.89, 2.89, 2.89, 2.89, 2.89, 2.89, 2.89]}, "next_atom_beyond_those_A": 4.09, "Voronoi_volume_A3": 17.1}, "nearest_atom_to_that_site_now_A": 2.85, "Si_to_that_A": 5.79, "over_the_lowest_form_eV": {"r²SCAN": 0.16}}, {"form": "C", "Si": {"neighbours_A": {"Sc": [2.81, 2.83, 2.83, 2.83], "Al": [2.89, 2.9, 2.9, 2.91, 2.91, 2.91, 2.91, 2.92]}, "next_atom_beyond_those_A": 4.08, "Voronoi_volume_A3": 16.9, "from_the_nearest_Al_site_A": 0.0, "Bader_charge_e": -1.6}, "emptiest_Al_site_before_it_was_emptied": {"neighbours_A": {"Sc": [2.89, 2.89, 2.89, 2.89], "Al": [2.89, 2.89, 2.89, 2.89, 2.89, 2.89, 2.89, 2.89]}, "next_atom_beyond_those_A": 4.09, "Voronoi_volume_A3": 17.1}, "nearest_atom_to_that_site_now_A": 2.85, "Si_to_that_A": 5.0, "over_the_lowest_form_eV": {"r²SCAN": 0.16}}], "main_hops": [{"hop": 1, "between_forms": ["A", "A"], "atoms_that_move_A": [["Si", 2.87]], "Si_at_the_top": {"neighbours_A": {"Al": [2.47, 2.47, 2.85, 2.86], "Sc": [2.72, 2.72]}, "next_atom_beyond_those_A": 3.57, "Voronoi_volume_A3": 20.9, "Bader_charge_e": -1.7}, "top_over_its_two_ends_eV": {"r²SCAN": [1.04, 1.04]}, "top_over_the_lowest_form_eV": {"r²SCAN": 1.04}}, {"hop": 2, "between_forms": ["A", "C"], "atoms_that_move_A": [["Al", 2.82]], "Al_at_the_top": {"neighbours_A": {"Al": [2.53, 2.54, 2.91, 2.96], "Sc": [2.78, 2.78]}, "next_atom_beyond_those_A": 3.43, "Voronoi_volume_A3": 21.6, "Bader_charge_e": -0.73}, "top_over_its_two_ends_eV": {"r²SCAN": [1.05, 0.89]}, "top_over_the_lowest_form_eV": {"r²SCAN": 1.05}}, {"hop": 3, "between_forms": ["C", "B"], "atoms_that_move_A": [["Al", 2.81]], "Al_at_the_top": {"neighbours_A": {"Al": [2.54, 2.55, 2.97, 2.98], "Sc": [2.77, 2.81]}, "next_atom_beyond_those_A": 3.39, "Voronoi_volume_A3": 21.7, "Bader_charge_e": -0.7}, "top_over_its_two_ends_eV": {"r²SCAN": [1.01, 1.01]}, "top_over_the_lowest_form_eV": {"r²SCAN": 1.17}}], "lowest_route_in_any_direction": {"hops_in_a_repeat": 8, "repeat_A": 4.09, "highest_hop": 3, "migration_barrier_eV": {"r²SCAN": 1.17, "PBEsol": 1.06, "RPBE": 0.99}}}], "at_the_interface": [{"defect": "Si in place of Al, with one Al vacancy", "searched": {"PET-MAD": {"starts": 50, "forms": 18, "paths": 68}, "r²SCAN": {"forms": 6, "paths": 5}}, "forms": [{"form": "A", "Si": {"height_A": -1.03, "neighbours_A": {"Ti": [2.71, 2.71, 2.75], "Al": [2.78, 2.78, 2.99, 3.05, 3.07], "Sc": [2.81, 2.83, 2.98]}, "next_atom_beyond_those_A": 3.72, "Voronoi_volume_A3": 17.5, "from_the_nearest_Al_site_A": 0.1}, "emptiest_Al_site_before_it_was_emptied": {"height_A": -3.58, "neighbours_A": {"Sc": [2.83, 2.87, 2.89, 2.89], "Al": [2.85, 2.85, 2.91, 2.91, 2.93, 2.93, 2.96, 2.96]}, "next_atom_beyond_those_A": 4.08, "Voronoi_volume_A3": 17.2}, "nearest_atom_to_that_site_now_A": 2.69, "Si_to_that_A": 3.03, "over_the_lowest_form_eV": {"r²SCAN": 0.0}}, {"form": "B", "Si": {"height_A": -3.64, "neighbours_A": {"Sc": [2.74, 2.78, 2.81, 2.83], "Al": [2.84, 2.85, 2.86, 2.89, 2.97, 3.0, 3.03]}, "next_atom_beyond_those_A": 4.03, "Voronoi_volume_A3": 17.8, "from_the_nearest_Al_site_A": 0.06}, "emptiest_Al_site_before_it_was_emptied": {"height_A": -3.58, "neighbours_A": {"Sc": [2.83, 2.87, 2.89, 2.89], "Al": [2.85, 2.85, 2.91, 2.91, 2.93, 2.93, 2.96, 2.96]}, "next_atom_beyond_those_A": 4.08, "Voronoi_volume_A3": 17.2}, "nearest_atom_to_that_site_now_A": 2.69, "Si_to_that_A": 2.93, "over_the_lowest_form_eV": {"r²SCAN": 0.28}}, {"form": "C", "Si": {"height_A": -3.58, "neighbours_A": {"Sc": [2.78, 2.79, 2.8, 2.83], "Al": [2.8, 2.92, 2.93, 2.93, 2.97, 2.99, 2.99]}, "next_atom_beyond_those_A": 4.06, "Voronoi_volume_A3": 18.2, "from_the_nearest_Al_site_A": 0.03}, "emptiest_Al_site_before_it_was_emptied": {"height_A": -3.58, "neighbours_A": {"Sc": [2.83, 2.87, 2.89, 2.89], "Al": [2.85, 2.85, 2.91, 2.91, 2.93, 2.93, 2.96, 2.96]}, "next_atom_beyond_those_A": 4.08, "Voronoi_volume_A3": 17.2}, "nearest_atom_to_that_site_now_A": 2.76, "Si_to_that_A": 2.82, "over_the_lowest_form_eV": {"r²SCAN": 0.33}}, {"form": "D", "Si": {"height_A": -3.61, "neighbours_A": {"Sc": [2.76, 2.78, 2.8, 2.81], "Al": [2.85, 2.87, 2.89, 2.91, 2.98, 3.01, 3.01, 3.02]}, "next_atom_beyond_those_A": 4.04, "Voronoi_volume_A3": 17.0, "from_the_nearest_Al_site_A": 0.04}, "emptiest_Al_site_before_it_was_emptied": {"height_A": -3.58, "neighbours_A": {"Sc": [2.83, 2.87, 2.89, 2.89], "Al": [2.85, 2.85, 2.91, 2.91, 2.93, 2.93, 2.96, 2.96]}, "next_atom_beyond_those_A": 4.08, "Voronoi_volume_A3": 17.2}, "nearest_atom_to_that_site_now_A": 2.73, "Si_to_that_A": 5.75, "over_the_lowest_form_eV": {"r²SCAN": 0.47}}], "main_hops": [{"hop": 1, "between_forms": ["C", "one that isn't listed"], "atoms_that_move_A": [["Al", 2.94]], "Al_at_the_top": {"height_A": -3.99, "neighbours_A": {"Al": [2.52, 2.55, 2.85, 2.86], "Sc": [2.74, 2.81]}, "next_atom_beyond_those_A": 3.57, "Voronoi_volume_A3": 21.6}, "top_over_the_lowest_form_eV": {"r²SCAN": 1.41}}, {"hop": 2, "between_forms": ["B", "B"], "atoms_that_move_A": [["Al", 3.0]], "Al_at_the_top": {"height_A": -4.04, "neighbours_A": {"Si": [2.51], "Al": [2.53, 2.82, 2.82], "Sc": [2.75, 2.88]}, "next_atom_beyond_those_A": 3.53, "Voronoi_volume_A3": 21.4}, "top_over_its_two_ends_eV": {"r²SCAN": [1.14, 1.14]}, "top_over_the_lowest_form_eV": {"r²SCAN": 1.41}}, {"hop": 3, "between_forms": ["B", "B"], "atoms_that_move_A": [["Si", 2.94]], "Si_at_the_top": {"height_A": -4.03, "neighbours_A": {"Al": [2.45, 2.5, 2.78, 2.79], "Sc": [2.67, 2.75]}, "next_atom_beyond_those_A": 3.6, "Voronoi_volume_A3": 20.8}, "top_over_its_two_ends_eV": {"r²SCAN": [1.17, 1.17]}, "top_over_the_lowest_form_eV": {"r²SCAN": 1.45}}, {"hop": 4, "between_forms": ["C", "D"], "atoms_that_move_A": [["Al", 2.95]], "Al_at_the_top": {"height_A": -3.99, "neighbours_A": {"Al": [2.52, 2.55, 2.86, 2.87], "Sc": [2.74, 2.81]}, "next_atom_beyond_those_A": 3.6, "Voronoi_volume_A3": 21.6}, "top_over_its_two_ends_eV": {"r²SCAN": [1.13, 0.99]}, "top_over_the_lowest_form_eV": {"r²SCAN": 1.45}}], "lowest_route_along_[10-1]": {"hops_in_a_repeat": 16, "repeat_A": {"[10-1]": 2.89, "[-12-1]": 5.0}, "highest_hop": 4, "migration_barrier_eV": {"r²SCAN": 1.45, "PBEsol": 1.46, "RPBE": 1.29}}, "lowest_route_along_[-12-1]": {"hops_in_a_repeat": 16, "repeat_A": {"[10-1]": 2.89, "[-12-1]": 5.0}, "highest_hop": 4, "migration_barrier_eV": {"r²SCAN": 1.45, "PBEsol": 1.46, "RPBE": 1.29}}}], "result": {"in the perfect crystal": {"migration_barrier_eV": {"r²SCAN": 1.17, "PBEsol": 1.06, "RPBE": 0.99}}, "along [10-1]": {"migration_barrier_eV": {"r²SCAN": 1.45, "PBEsol": 1.46, "RPBE": 1.29}}, "along [-12-1]": {"migration_barrier_eV": {"r²SCAN": 1.45, "PBEsol": 1.46, "RPBE": 1.29}}, "segregation_energy_eV_negative_if_bound": {"r²SCAN": -0.29, "PBEsol": -0.25, "RPBE": -0.24}, "easiest_top_over_the_lowest_state_in_the_perfect_crystal_eV": {"r²SCAN": 1.16, "PBEsol": 1.22, "RPBE": 1.05}, "easiest_direction_less_the_perfect_crystal_eV": {"r²SCAN": 0.29, "PBEsol": 0.4, "RPBE": 0.3}, "agreement": "The methods agree on the sign. In r²SCAN, PBEsol and RPBE the migration barrier is higher along the interface. They span 0.11 eV, or 28% of the largest.", "with_the_segregation_energy_counted": {"about": "That difference plus the segregation energy is the change in the activation energy of the flux that this defect carries, while it's dilute and in equilibrium with the perfect crystal. A strongly bound one soon fills its sites, and then gains less. Another defect may carry more.", "easiest_direction_less_the_perfect_crystal_eV": {"r²SCAN": -0.01, "PBEsol": 0.16, "RPBE": 0.07}, "agreement": "In PBEsol and RPBE that flux has a higher activation energy along the interface. In r²SCAN the difference is within 0.05 eV of zero. They span 0.17 eV, or 106% of the largest."}, "log10_rates": {"about": "The common logarithm of (kT/h) exp(−E/kT), per second, with that migration barrier as E. The prefactor is assumed, and entropies and correlation are left out, so it may be off by a few powers of ten. It's for a defect that is already there.", "at_100_C": {"easiest direction": {"r²SCAN": -6.7, "PBEsol": -6.8, "RPBE": -4.5, "spread": 2.3}, "perfect crystal": {"r²SCAN": -2.9, "PBEsol": -1.4, "RPBE": -0.5, "spread": 2.4}}, "at_400_C": {"easiest direction": {"r²SCAN": 2.3, "PBEsol": 2.2, "RPBE": 3.5, "spread": 1.3}, "perfect crystal": {"r²SCAN": 4.4, "PBEsol": 5.2, "RPBE": 5.7, "spread": 1.3}}}}, "structures": {"of": "Si in place of Al, with one Al vacancy, at the interface, relaxed in r²SCAN", "cell_A": [[8.6688, 5.0049, 0.0], [-8.6688, 5.0049, 0.0], [0.0, 0.0, 23.9776]], "interface_at_z_A": 11.99, "symbols": "Sc N N N N Ti Ti Ti Ti Sc N N N N Ti Ti Ti Ti Sc N N N N Ti Ti Ti Ti Al Al Al Al Al Al Al Al Al Sc Sc Sc Sc Sc Ti Ti Ti Ti N N N N Ti Ti Ti Ti N N N N Ti Ti Ti Ti Sc Sc Sc Sc Sc Ti Ti Ti Ti N N N N Ti Ti Ti Ti N N N N Ti Ti Ti Ti Sc Sc Sc Sc Sc Ti Ti Ti Ti N N N N Ti Ti Ti Ti N N N N Ti Ti Ti Ti Al Al Al Al Al Al Al Al Al Al Al Al Al Al Al Al Al Al Al Al Al Al Al Al Al Al Al Al Al Al Al Al Al Al Al Al Al Al Al Al Al Al Al Si", "lowest_form_A": [[1.44, 4.17, 23.0], [1.44, 0.84, 19.34], [2.9, 3.34, 19.35], [4.33, 0.85, 19.35], [-0.01, 3.34, 19.35], [0.01, 0.01, 20.51], [1.44, 2.5, 20.51], [2.88, 0.01, 20.51], [-1.45, 2.51, 20.58], [-1.45, 9.18, 23.0], [-1.45, 5.84, 19.34], [0.01, 8.34, 19.35], [1.44, 5.85, 19.35], [-2.9, 8.34, 19.35], [-2.88, 5.01, 20.51], [-1.45, 7.5, 20.51], [-0.01, 5.01, 20.51], [-4.34, 7.51, 20.58], [4.33, 9.18, 23.0], [4.33, 5.84, 19.34], [5.79, 8.34, 19.35], [7.22, 5.85, 19.35], [2.88, 8.34, 19.35], [2.9, 5.01, 20.51], [4.33, 7.5, 20.51], [5.77, 5.01, 20.51], [1.44, 7.51, 20.58], [0.05, 1.64, 22.81], [-1.45, 4.23, 22.81], [2.84, 1.64, 22.81], [-2.84, 6.65, 22.81], [-4.34, 9.23, 22.81], [-0.05, 6.65, 22.81], [2.94, 6.65, 22.81], [1.44, 9.23, 22.81], [5.73, 6.65, 22.81], [-1.45, 2.49, 1.29], [1.44, 0.82, 3.67], [1.43, 4.16, 6.05], [-1.45, 2.49, 8.44], [1.48, 0.96, 10.6], [2.89, 0.0, 13.16], [-1.44, 2.52, 13.1], [5.77, 0.01, 13.17], [1.46, 2.53, 13.14], [1.45, 4.18, 14.34], [-0.0, 1.68, 14.32], [-1.45, 4.17, 14.33], [2.9, 1.68, 14.32], [0.0, 3.34, 15.56], [4.34, 0.84, 15.56], [2.89, 3.34, 15.56], [1.45, 0.84, 15.55], [1.45, 2.51, 16.84], [0.0, 0.01, 16.84], [-1.44, 2.51, 16.84], [2.89, 0.01, 16.84], [0.0, 1.67, 18.11], [1.44, 4.18, 18.12], [2.89, 1.67, 18.11], [-1.45, 4.18, 18.12], [-4.33, 7.5, 1.29], [-1.45, 5.82, 3.67], [-1.46, 9.16, 6.06], [-4.39, 7.52, 8.52], [-1.46, 5.85, 10.69], [0.0, 5.01, 13.18], [-4.34, 7.53, 13.07], [2.88, 4.99, 13.15], [-1.44, 7.52, 13.17], [-1.44, 9.19, 14.33], [-2.9, 6.69, 14.32], [-4.33, 9.18, 14.32], [0.01, 6.69, 14.34], [-2.89, 8.35, 15.56], [1.45, 5.84, 15.56], [-0.0, 8.35, 15.56], [-1.44, 5.85, 15.56], [-1.45, 7.52, 16.84], [-2.89, 5.01, 16.84], [-4.33, 7.51, 16.84], [-0.0, 5.01, 16.84], [-2.89, 6.68, 18.11], [-1.44, 9.18, 18.12], [-0.0, 6.68, 18.12], [-4.33, 9.18, 18.12], [1.44, 7.5, 1.28], [4.33, 5.82, 3.67], [4.34, 9.16, 6.05], [1.44, 7.49, 8.42], [4.32, 5.79, 10.68], [5.8, 5.02, 13.17], [1.44, 7.51, 13.12], [8.67, 5.02, 13.16], [4.33, 7.52, 13.16], [4.33, 9.18, 14.33], [2.88, 6.68, 14.33], [1.44, 9.18, 14.32], [5.78, 6.69, 14.33], [2.89, 8.35, 15.56], [7.22, 5.84, 15.56], [5.78, 8.35, 15.56], [4.33, 5.84, 15.56], [4.33, 7.51, 16.84], [2.89, 5.01, 16.84], [1.44, 7.51, 16.84], [5.78, 5.01, 16.84], [2.89, 6.68, 18.12], [4.33, 9.18, 18.12], [5.78, 6.68, 18.12], [1.44, 9.18, 18.12], [2.87, 0.0, 1.31], [1.44, 2.47, 1.3], [0.01, 0.0, 1.31], [2.89, 3.32, 3.69], [4.32, 0.84, 3.7], [-0.01, 3.32, 3.68], [0.0, 1.65, 6.07], [-1.43, 4.14, 6.06], [2.87, 1.65, 6.09], [0.03, 4.95, 8.43], [2.83, 4.98, 8.41], [4.32, 0.76, 10.87], [0.03, 3.41, 10.87], [-0.02, 5.01, 1.31], [-1.45, 7.48, 1.3], [-2.88, 5.01, 1.31], [-0.0, 8.32, 3.68], [1.44, 5.84, 3.67], [-2.9, 8.33, 3.69], [-2.92, 6.67, 6.07], [-4.37, 9.13, 6.08], [-0.0, 6.66, 6.04], [-2.88, 9.98, 8.42], [-1.45, 7.53, 8.42], [-0.02, 9.99, 8.4], [-0.01, 8.4, 10.88], [1.42, 5.82, 10.89], [-2.8, 8.38, 10.88], [5.76, 5.01, 1.31], [4.33, 7.48, 1.3], [2.9, 5.01, 1.31], [5.78, 8.33, 3.68], [7.22, 5.84, 3.69], [2.88, 8.32, 3.68], [2.87, 6.66, 6.04], [1.44, 9.14, 6.03], [5.78, 6.66, 6.05], [2.9, 9.98, 8.4], [4.32, 7.52, 8.42], [5.75, 9.99, 8.42], [5.71, 8.35, 10.87], [7.26, 5.82, 10.86], [2.91, 8.38, 10.88], [2.81, 3.41, 10.96]], "top_of_the_easiest_route_A": [[1.44, 4.17, 23.0], [1.44, 0.84, 19.34], [2.9, 3.34, 19.35], [4.33, 0.85, 19.35], [-0.01, 3.34, 19.35], [0.01, 0.01, 20.51], [1.44, 2.5, 20.51], [2.88, 0.01, 20.51], [-1.45, 2.51, 20.58], [-1.45, 9.18, 23.0], [-1.45, 5.84, 19.34], [0.01, 8.34, 19.35], [1.44, 5.85, 19.35], [-2.9, 8.34, 19.35], [-2.88, 5.01, 20.51], [-1.45, 7.5, 20.51], [-0.01, 5.01, 20.51], [-4.34, 7.51, 20.58], [4.33, 9.18, 23.0], [4.33, 5.84, 19.34], [5.79, 8.34, 19.35], [7.22, 5.85, 19.35], [2.88, 8.34, 19.35], [2.9, 5.01, 20.51], [4.33, 7.5, 20.51], [5.77, 5.01, 20.51], [1.44, 7.51, 20.58], [0.05, 1.64, 22.81], [-1.45, 4.23, 22.81], [2.84, 1.64, 22.81], [-2.84, 6.65, 22.81], [-4.34, 9.23, 22.81], [-0.05, 6.65, 22.81], [2.94, 6.65, 22.81], [1.44, 9.23, 22.81], [5.73, 6.65, 22.81], [-1.45, 2.51, 1.28], [1.44, 0.84, 3.62], [1.4, 4.16, 6.13], [-1.36, 2.57, 8.41], [1.43, 0.82, 10.67], [2.9, 0.0, 13.15], [-1.44, 2.5, 13.13], [5.77, 0.0, 13.17], [1.45, 2.51, 13.16], [1.44, 4.17, 14.34], [-0.0, 1.68, 14.34], [-1.44, 4.17, 14.33], [2.9, 1.68, 14.33], [0.0, 3.34, 15.56], [4.34, 0.84, 15.56], [2.89, 3.34, 15.56], [1.45, 0.84, 15.56], [1.45, 2.51, 16.84], [0.0, 0.0, 16.84], [-1.44, 2.51, 16.84], [2.89, 0.0, 16.84], [0.0, 1.67, 18.12], [1.44, 4.18, 18.12], [2.89, 1.67, 18.12], [-1.45, 4.18, 18.12], [-4.34, 7.52, 1.28], [-1.45, 5.84, 3.65], [-1.49, 9.17, 6.04], [-4.32, 7.54, 8.4], [-1.43, 5.82, 10.62], [0.0, 5.0, 13.17], [-4.33, 7.52, 13.1], [2.88, 5.0, 13.18], [-1.44, 7.52, 13.17], [-1.44, 9.18, 14.34], [-2.9, 6.68, 14.33], [-4.33, 9.17, 14.33], [0.01, 6.68, 14.33], [-2.89, 8.34, 15.56], [1.45, 5.84, 15.56], [-0.0, 8.35, 15.56], [-1.44, 5.84, 15.56], [-1.44, 7.51, 16.84], [-2.89, 5.01, 16.84], [-4.33, 7.51, 16.84], [0.0, 5.01, 16.84], [-2.89, 6.68, 18.12], [-1.44, 9.18, 18.12], [-0.0, 6.68, 18.12], [-4.34, 9.18, 18.12], [1.44, 7.51, 1.28], [4.32, 5.86, 3.66], [4.3, 9.21, 6.06], [1.4, 7.49, 8.43], [4.31, 5.82, 10.69], [5.79, 5.0, 13.17], [1.45, 7.51, 13.12], [8.67, 5.0, 13.17], [4.34, 7.51, 13.18], [4.34, 9.18, 14.33], [2.88, 6.68, 14.34], [1.45, 9.17, 14.33], [5.79, 6.68, 14.34], [2.89, 8.35, 15.56], [7.22, 5.84, 15.57], [5.78, 8.35, 15.57], [4.34, 5.84, 15.56], [4.34, 7.51, 16.84], [2.89, 5.01, 16.84], [1.45, 7.51, 16.84], [5.78, 5.01, 16.84], [2.89, 6.68, 18.12], [4.33, 9.18, 18.12], [5.78, 6.68, 18.12], [1.44, 9.18, 18.12], [2.87, 0.02, 1.29], [1.44, 2.49, 1.29], [0.01, 0.02, 1.29], [2.86, 3.38, 3.64], [4.34, 0.82, 3.63], [-0.01, 3.34, 3.69], [-0.04, 1.66, 6.0], [-1.46, 4.18, 6.04], [3.04, 1.78, 5.82], [2.81, 4.96, 8.46], [2.83, 3.34, 10.85], [4.32, 0.8, 10.84], [0.06, 3.36, 10.9], [-0.02, 5.02, 1.3], [-1.45, 7.49, 1.3], [-2.86, 5.02, 1.29], [-0.01, 8.35, 3.66], [1.44, 5.85, 3.69], [-2.92, 8.34, 3.68], [-2.89, 6.67, 6.04], [-4.36, 9.22, 6.05], [-0.0, 6.68, 6.02], [-2.93, 10.07, 8.39], [-1.48, 7.49, 8.37], [-0.21, 9.9, 8.52], [-0.03, 8.36, 10.89], [1.44, 5.79, 10.9], [-2.84, 8.37, 10.86], [5.76, 5.02, 1.3], [4.33, 7.49, 1.3], [2.91, 5.03, 1.29], [5.77, 8.35, 3.68], [7.21, 5.85, 3.67], [2.87, 8.34, 3.68], [2.86, 6.7, 6.07], [1.4, 9.16, 6.01], [5.78, 6.71, 6.04], [1.95, 11.14, 8.0], [4.31, 7.56, 8.43], [5.67, 9.99, 8.42], [5.74, 8.36, 10.88], [7.22, 5.82, 10.88], [2.94, 8.37, 10.87], [-0.0, 5.01, 8.38]]}, "run_times": ["search for forms and paths on the learned potential PET-MAD (155 atoms): 367 s on 16 vCPUs (Intel Xeon).", "r²SCAN relaxations of forms, paths and saddles in the DFT code, 4 runs (155 atoms): 23 to 84 s each on one H100.", "force constants on the learned potential PET-MAD, from which DFT's optimiser starts, 3 runs (155 atoms): 100 to 216 s each on 8 vCPUs (AMD EPYC, Intel Xeon).", "search for forms and paths on the learned potential PET-MAD, 8 runs (107 to 155 atoms): 2 to 298 s each on 8 vCPUs (AMD EPYC, Intel Xeon).", "r²SCAN single point, with a search for lower electronic states, in the DFT code, 8 runs (155 atoms): 38 to 62 s each on one H100.", "PBEsol stresses of the perfect crystal, for its lattice, in the DFT code (4 atoms): 5 s on 16 vCPUs (AMD EPYC).", "PBEsol single point, with a search for lower electronic states, in the DFT code, 3 runs (155 atoms): 21 to 28 s each on one H100.", "RPBE stresses of the perfect crystal, for its lattice, in the DFT code (4 atoms): 5 s on 16 vCPUs (AMD EPYC).", "RPBE single point, with a search for lower electronic states, in the DFT code, 3 runs (155 atoms): 22 to 29 s each on one H100.", "r²SCAN single point, with a search for lower electronic states, in the DFT code (156 atoms): 36 s on one H200.", "PBEsol single point, with a search for lower electronic states, in the DFT code (156 atoms): 19 s on one H200.", "RPBE single point, with a search for lower electronic states, in the DFT code (156 atoms): 25 s on one H200.", "r²SCAN relaxations of forms, paths and saddles in the DFT code, 9 runs (107 atoms): 156 to 337 s each on 8 vCPUs (AMD EPYC 9755, Intel Xeon 6975P-C).", "r²SCAN single point, with a search for lower electronic states, in the DFT code, 7 runs (107 to 108 atoms): 358 to 466 s each on 8 vCPUs (AMD EPYC, AMD EPYC 9755).", "PBEsol single point, with a search for lower electronic states, in the DFT code, 3 runs (107 to 108 atoms): 115 to 141 s each on 8 vCPUs (AMD EPYC, AMD EPYC 9755, Intel Xeon 6975P-C).", "RPBE single point, with a search for lower electronic states, in the DFT code, 3 runs (107 to 108 atoms): 118 to 180 s each on 8 vCPUs (AMD EPYC, AMD EPYC 9755)."]}